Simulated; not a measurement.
{"material": "Immm RbO(011) on P6₃/mmc MgMoN₂(0001)", "family": "junctions of semiconductors and insulators", "design": {"substrate": "MgMoN2", "film": "RbO", "fit": 1}, "method": "One abrupt interface between two stoichiometric slabs in vacuum, at 0 K, with the film strained to the substrate. Each crystal was relaxed beforehand in r²SCAN+rVV10 in VASP. The learned potential PET-MAD ranked its faces and endings, and with D3 chose the arrangement, and but for a ferromagnet set the film's thinning and inner displacements and each slab's far face, which DFT holds as they are. r²SCAN+rVV10 in our DFT code (PAW, 480 eV, dipole correction) relaxed up to 6 Å on each side of the interface, and the same atoms of each slab alone, for up to three pairs of endings. The values are those of the pair with the highest work of separation less what its two cuts cost in the potential. Band edges are those of the unstrained bulk crystals in HSE06, plus any spin–orbit shift from r²SCAN in VASP, lined up by the atoms' potentials in each slab's middle, and followed to the interface along any field there.", "check_against_measurements": {"summary": "The valence offsets were compared with published measurements on 103 pairs, whatever face was measured, and the conduction offsets on 40, many of them derived from measured gaps. They were 0.91 and 0.93 eV off (root mean square). Half of the valence offsets were within 0.38 eV, but 19 missed by over 1 eV, and the worst by 3.9 eV. Sorted afterwards, those with a face that is said to be made neutral by a partly filled plane, or with a warning of a field, did no better than predicting no change, and those with a gap of over 6 eV were about 1.2 eV off. The work and the dipole are unchecked. About a fifth of the library was added after this comparison: most of its magnets, ordered alloys and semimetals, every crystal of over 24 atoms, and those with Pr, Nd or a noble gas.", "properties": {"valence offset": {"bar": "missed, with a mean error in a change of 0.92 eV, against a bar of 0.35 and 1.76 for predicting no change", "least_change_taken_as_resolved": "0.95 eV"}, "conduction offset": {"bar": "missed, with a mean error in a change of 0.70 eV, against a bar of 0.35 and 1.42 for predicting no change", "least_change_taken_as_resolved": "0.95 eV"}}}, "known_limit": "Our DFT code often warns that a k-mesh, which is shifted off Γ, lacks the crystal's symmetry. For 107 bulk crystals with that warning, the HSE06 gaps were within 0.1 eV of VASP's. Its effect on the slabs is untested.", "warnings": ["Nothing tests whether the two crystals would react, or whether this interface could be grown. Other faces, endings or oxygen contents can give very different values."], "caution": "Some of these results are doubtful; see the notes after them.", "substrate": {"formula": "MgMoN2", "space_group": "P6_3/mmc", "lattice_lengths_A": [2.906, 2.906, 10.504], "face": "(0001)", "cells_in_the_ending": 2, "outer_planes_before_relaxing": "Mg, N₂ at 1.3 Å, Mo₂ at 2.6 Å", "hse06_gap_eV": 1.28, "spin_orbit_coupling_included": true, "bare_ionisation_energy_eV": 3.1, "bare_electron_affinity_eV": 1.82}, "film": {"formula": "RbO", "space_group": "Immm", "lattice_lengths_A": [4.14, 5.951, 7.025], "face": "(011)", "cells_in_the_ending": 1, "outer_planes_before_relaxing": "Rb, O at 0.5 Å, O at 1.7 Å, Rb at 2.2 Å", "hse06_gap_eV": 3.5, "spin_orbit_coupling_included": true, "bare_ionisation_energy_eV": 2.7, "bare_electron_affinity_eV": -0.79}, "fit": "3 cells of RbO(011) on 8 of MgMoN₂(0001), with [11-1] along [1-100], in 58.5 Å² and 208 atoms; the film is strained by +2.6% and −0.3% in the plane and −0.7% along its normal", "values": {"valence_offset_eV": -2.79, "conduction_offset_eV": -0.57, "work_of_separation_J_per_m2": 0.8, "shortest_distance_across_A": 2.03, "interface_dipole_eV": -3.19, "alignment": "staggered (type II), with the lower conduction edge in RbO and the higher valence edge in MgMoN₂"}, "standard_errors": {"valence_offset_eV": 0.2, "conduction_offset_eV": 0.2}, "definitions": {"valence_offset_eV": "The film's valence edge less the substrate's.", "conduction_offset_eV": "The film's conduction edge less the substrate's.", "work_of_separation_J_per_m2": "The energy to part the interface into two relaxed slabs, with the film still strained.", "shortest_distance_across_A": "The shortest distance between an atom of the substrate and one of the film.", "interface_dipole_eV": "How far joining raises the film's levels against the substrate's, from where a common vacuum level puts them.", "standard_errors": "Rough allowances for tied endings, a field in a slab or charge in r²SCAN's bands. They aren't statistical, and leave out the method's own error."}, "search": ["the learned potential PET-MAD, with D3's dispersion, relaxed 32 placings, and has a work of separation of 1.12 J/m² for this one", "MgMoN₂(0001) is made neutral by a partly filled outer plane, and ends, before relaxing and in 2 cells of its face, in Mg, N₂ at 1.3 Å, Mo₂ at 2.6 Å", "RbO ends, before relaxing and in one cell of its face, in Rb, O at 0.5 Å, O at 1.7 Å, Rb at 2.2 Å"], "other_endings": [], "bonding": "shortest distance across 2.03 Å (O–Mg, the film's atom first); contacts within 1.17 times their covalent radii and 0.7 Å of both atoms' shortest: O–Mg 6.8 per nm² at 2.03–2.23 Å, Rb–N 8.5 per nm² at 2.75–3.26 Å, Rb–Mg 1.7 per nm² at 3.33 Å", "structure": {"cell_A": [[0.0, 5.034, 0.0], [-11.625, 0.0, 0.0], [0.0, 0.0, 57.6]], "symbols": "Mg N N Mo Mo N N Mg Mg N N Mo Mo N N Mg Mg N N Mo Mo N N Mg Mg N N Mo Mo N N Mg Mg N N Mo Mo N N Mg Mg N N Mo Mo N N Mg Mg N N Mo Mo N N Mg Mg N N Mo Mo N N Mg Mg N N Mo Mo N N Mg Mg N N Mo Mo N N Mg Mg N N Mo Mo N N Mg Mg N N Mo Mo N N Mg Mg N N Mo Mo N N Mg Mg N N Mo Mo N N Mg Mg N N Mo Mo N N Mg Mg N N Mo Mo N N Mg Mg N N Mo Mo N N Mg Mg N N Mo Mo N N Mg Mg N N Mo Mo N N Mg Mg N N Mo Mo N N Mg Rb O O Rb Rb O O Rb Rb O O Rb Rb O O Rb Rb O O Rb Rb O O Rb Rb O O Rb Rb O O Rb Rb O O Rb Rb O O Rb Rb O O Rb Rb O O Rb", "substrate_atoms": 160, "positions_from_the_learned_potential_A": [[-8.71, 0.04, 7.03], [-7.26, 4.21, 8.2], [-8.72, 1.66, 8.27], [-7.26, 0.85, 9.51], [-8.72, 3.34, 9.44], [-7.26, 4.18, 10.75], [-8.72, 1.69, 10.79], [-8.72, 5.03, 12.08], [-7.26, 2.52, 12.09], [-7.27, 0.84, 13.43], [-8.72, 3.36, 13.43], [-7.27, 4.19, 14.72], [-8.72, 1.68, 14.72], [-7.27, 0.84, 16.01], [-8.72, 3.36, 16.01], [-8.72, -0.0, 17.35], [-7.27, 2.52, 17.35], [-7.27, 4.19, 18.68], [-8.72, 1.68, 18.68], [-7.27, 0.84, 19.97], [-8.72, 3.36, 19.97], [-7.27, 4.19, 21.26], [-8.72, 1.68, 21.26], [-8.72, -0.0, 22.6], [-7.27, 2.52, 22.6], [-7.27, 0.84, 23.93], [-8.72, 3.36, 23.93], [-7.27, 4.19, 25.22], [-8.72, 1.68, 25.22], [-7.27, 0.84, 26.52], [-8.72, 3.36, 26.52], [-8.73, 0.0, 27.84], [-7.27, 2.51, 27.84], [-7.27, 4.2, 29.13], [-8.73, 1.66, 29.16], [-7.27, 0.82, 30.45], [-8.72, 3.36, 30.41], [-7.26, 4.18, 31.65], [-8.7, 1.66, 31.68], [-7.33, 2.55, 32.83], [-5.81, 0.04, 7.03], [-4.36, 4.21, 8.2], [-5.81, 1.66, 8.27], [-4.36, 0.85, 9.51], [-5.81, 3.34, 9.44], [-4.36, 4.18, 10.75], [-5.81, 1.69, 10.79], [-5.81, 5.03, 12.08], [-4.36, 2.52, 12.09], [-4.36, 0.84, 13.43], [-5.81, 3.36, 13.43], [-4.36, 4.19, 14.72], [-5.81, 1.68, 14.72], [-4.36, 0.84, 16.01], [-5.81, 3.36, 16.01], [-5.81, -0.0, 17.35], [-4.36, 2.52, 17.35], [-4.36, 4.19, 18.68], [-5.81, 1.68, 18.68], [-4.36, 0.84, 19.97], [-5.81, 3.36, 19.97], [-4.36, 4.19, 21.26], [-5.81, 1.68, 21.26], [-5.81, -0.0, 22.6], [-4.36, 2.52, 22.6], [-4.36, 0.84, 23.93], [-5.81, 3.36, 23.93], [-4.36, 4.19, 25.22], [-5.81, 1.68, 25.22], [-4.36, 0.84, 26.52], [-5.81, 3.36, 26.52], [-5.81, 0.0, 27.84], [-4.36, 2.51, 27.85], [-4.35, 4.21, 29.15], [-5.81, 1.66, 29.17], [-4.36, 0.83, 30.49], [-5.82, 3.37, 30.4], [-4.38, 4.21, 31.67], [-5.85, 1.68, 31.73], [-4.41, 2.56, 32.8], [-2.9, 0.04, 7.03], [-1.45, 4.21, 8.2], [-2.9, 1.66, 8.27], [-1.45, 0.85, 9.51], [-2.91, 3.34, 9.44], [-1.45, 4.18, 10.75], [-2.91, 1.69, 10.79], [-2.9, 5.03, 12.08], [-1.45, 2.52, 12.09], [-1.45, 0.84, 13.43], [-2.91, 3.36, 13.43], [-1.45, 4.19, 14.72], [-2.91, 1.68, 14.72], [-1.45, 0.84, 16.01], [-2.91, 3.36, 16.01], [-2.91, -0.0, 17.35], [-1.45, 2.52, 17.35], [-1.45, 4.19, 18.68], [-2.91, 1.68, 18.68], [-1.45, 0.84, 19.97], [-2.91, 3.36, 19.97], [-1.45, 4.19, 21.26], [-2.91, 1.68, 21.26], [-2.91, -0.0, 22.6], [-1.45, 2.52, 22.6], [-1.45, 0.84, 23.93], [-2.91, 3.36, 23.93], [-1.45, 4.19, 25.22], [-2.91, 1.68, 25.22], [-1.45, 0.84, 26.52], [-2.91, 3.36, 26.52], [-2.9, 0.01, 27.86], [-1.45, 2.52, 27.86], [-1.45, 4.22, 29.18], [-2.9, 1.67, 29.2], [-1.45, 0.83, 30.53], [-2.91, 3.38, 30.44], [-1.46, 4.19, 31.72], [-2.9, 1.7, 31.76], [-1.52, 2.59, 32.98], [-11.62, 0.04, 7.03], [-10.17, 4.21, 8.2], [-11.62, 1.66, 8.27], [-10.17, 0.85, 9.51], [-11.62, 3.34, 9.44], [-10.17, 4.18, 10.75], [-11.62, 1.69, 10.79], [-11.62, 5.03, 12.08], [-10.17, 2.52, 12.09], [-10.17, 0.84, 13.43], [0.0, 3.36, 13.43], [-10.17, 4.19, 14.72], [0.0, 1.68, 14.72], [-10.17, 0.84, 16.01], [0.0, 3.36, 16.01], [0.0, 0.0, 17.35], [-10.17, 2.52, 17.35], [-10.17, 4.19, 18.68], [0.0, 1.68, 18.68], [-10.17, 0.84, 19.97], [0.0, 3.36, 19.97], [-10.17, 4.19, 21.26], [0.0, 1.68, 21.26], [0.0, 0.0, 22.6], [-10.17, 2.52, 22.6], [-10.17, 0.84, 23.93], [0.0, 3.36, 23.93], [-10.17, 4.19, 25.22], [0.0, 1.68, 25.22], [-10.17, 0.84, 26.52], [0.0, 3.36, 26.52], [-0.01, 0.01, 27.86], [-10.18, 2.51, 27.85], [-10.19, 4.21, 29.16], [-0.01, 1.67, 29.22], [-10.18, 0.82, 30.5], [-0.0, 3.37, 30.47], [-10.17, 4.17, 31.72], [-11.61, 1.73, 31.81], [-10.0, 2.5, 32.96], [-11.19, 1.03, 50.57], [-9.97, 3.61, 50.04], [-1.82, 1.16, 48.89], [-0.6, 3.71, 48.37], [-1.82, 1.22, 46.05], [-0.6, 3.77, 45.53], [-0.22, 4.66, 44.37], [-10.62, 2.17, 43.86], [-0.2, 4.72, 41.54], [-10.6, 2.24, 41.02], [-10.23, 3.13, 39.86], [-1.27, 2.32, 39.5], [-10.3, 3.12, 36.63], [-1.15, 2.02, 36.14], [-1.01, 2.89, 34.92], [-11.6, 0.18, 34.14], [-3.44, 2.71, 50.57], [-2.22, 0.26, 50.04], [-5.7, 2.83, 48.89], [-4.48, 0.36, 48.37], [-5.69, 2.89, 46.05], [-4.47, 0.41, 45.53], [-4.09, 1.3, 44.37], [-2.87, 3.85, 43.86], [-4.07, 1.37, 41.54], [-2.85, 3.92, 41.02], [-2.48, 4.81, 39.86], [-5.13, 4.09, 39.34], [-2.04, 4.74, 37.08], [-6.06, 4.04, 36.77], [-4.9, 4.98, 36.58], [-3.97, 2.4, 36.14], [-7.31, 4.39, 50.57], [-6.1, 1.94, 50.04], [-9.57, 4.51, 48.89], [-8.35, 2.03, 48.37], [-9.57, 4.57, 46.05], [-8.35, 2.09, 45.53], [-7.97, 2.98, 44.37], [-6.75, 0.49, 43.86], [-7.95, 3.04, 41.54], [-6.73, 0.56, 41.02], [-6.35, 1.45, 39.86], [-9.03, 0.57, 39.58], [-6.99, 1.63, 37.21], [-9.37, 1.61, 34.66], [-8.45, 2.8, 34.46], [-6.74, 0.04, 34.38]], "relaxed_positions_A": [[-8.71, 0.04, 7.03], [-7.26, 4.21, 8.2], [-8.72, 1.66, 8.27], [-7.26, 0.85, 9.51], [-8.72, 3.34, 9.44], [-7.26, 4.18, 10.75], [-8.72, 1.69, 10.79], [-8.72, 5.03, 12.08], [-7.26, 2.52, 12.09], [-7.27, 0.84, 13.43], [-8.72, 3.36, 13.43], [-7.27, 4.19, 14.72], [-8.72, 1.68, 14.72], [-7.27, 0.84, 16.01], [-8.72, 3.36, 16.01], [-8.72, 0.0, 17.35], [-7.27, 2.52, 17.35], [-7.27, 4.19, 18.68], [-8.72, 1.68, 18.68], [-7.27, 0.84, 19.97], [-8.72, 3.36, 19.97], [-7.27, 4.19, 21.26], [-8.72, 1.68, 21.26], [-8.72, 0.0, 22.6], [-7.27, 2.52, 22.6], [-7.27, 0.84, 23.93], [-8.72, 3.36, 23.93], [-7.27, 4.19, 25.22], [-8.72, 1.68, 25.22], [-7.27, 0.84, 26.52], [-8.72, 3.36, 26.52], [-8.72, 0.0, 27.86], [-7.26, 2.51, 27.86], [-7.26, 4.2, 29.15], [-8.72, 1.66, 29.18], [-7.26, 0.81, 30.48], [-8.72, 3.36, 30.43], [-7.26, 4.17, 31.67], [-8.7, 1.67, 31.69], [-7.32, 2.54, 32.82], [-5.81, 0.04, 7.03], [-4.36, 4.21, 8.2], [-5.81, 1.66, 8.27], [-4.36, 0.85, 9.51], [-5.81, 3.34, 9.44], [-4.36, 4.18, 10.75], [-5.81, 1.69, 10.79], [-5.81, 5.03, 12.08], [-4.36, 2.52, 12.09], [-4.36, 0.84, 13.43], [-5.81, 3.36, 13.43], [-4.36, 4.19, 14.72], [-5.81, 1.68, 14.72], [-4.36, 0.84, 16.01], [-5.81, 3.36, 16.01], [-5.81, 0.0, 17.35], [-4.36, 2.52, 17.35], [-4.36, 4.19, 18.68], [-5.81, 1.68, 18.68], [-4.36, 0.84, 19.97], [-5.81, 3.36, 19.97], [-4.36, 4.19, 21.26], [-5.81, 1.68, 21.26], [-5.81, 0.0, 22.6], [-4.36, 2.52, 22.6], [-4.36, 0.84, 23.93], [-5.81, 3.36, 23.93], [-4.36, 4.19, 25.22], [-5.81, 1.68, 25.22], [-4.36, 0.84, 26.52], [-5.81, 3.36, 26.52], [-5.81, 0.0, 27.85], [-4.35, 2.51, 27.87], [-4.35, 4.21, 29.17], [-5.8, 1.66, 29.18], [-4.35, 0.82, 30.51], [-5.81, 3.36, 30.43], [-4.37, 4.18, 31.68], [-5.84, 1.69, 31.74], [-4.39, 2.55, 32.82], [-2.9, 0.04, 7.03], [-1.45, 4.21, 8.2], [-2.9, 1.66, 8.27], [-1.45, 0.85, 9.51], [-2.91, 3.34, 9.44], [-1.45, 4.18, 10.75], [-2.91, 1.69, 10.79], [-2.9, 5.03, 12.08], [-1.45, 2.52, 12.09], [-1.45, 0.84, 13.43], [-2.91, 3.36, 13.43], [-1.45, 4.19, 14.72], [-2.91, 1.68, 14.72], [-1.45, 0.84, 16.01], [-2.91, 3.36, 16.01], [-2.91, 0.0, 17.35], [-1.45, 2.52, 17.35], [-1.45, 4.19, 18.68], [-2.91, 1.68, 18.68], [-1.45, 0.84, 19.97], [-2.91, 3.36, 19.97], [-1.45, 4.19, 21.26], [-2.91, 1.68, 21.26], [-2.91, 0.0, 22.6], [-1.45, 2.52, 22.6], [-1.45, 0.84, 23.93], [-2.91, 3.36, 23.93], [-1.45, 4.19, 25.22], [-2.91, 1.68, 25.22], [-1.45, 0.84, 26.52], [-2.91, 3.36, 26.52], [-2.9, 0.01, 27.87], [-1.45, 2.52, 27.89], [-1.44, 4.22, 29.2], [-2.89, 1.67, 29.22], [-1.44, 0.83, 30.55], [-2.9, 3.38, 30.47], [-1.45, 4.19, 31.74], [-2.9, 1.7, 31.78], [-1.49, 2.59, 32.96], [-11.62, 0.04, 7.03], [-10.17, 4.21, 8.2], [-11.62, 1.66, 8.27], [-10.17, 0.85, 9.51], [-11.62, 3.34, 9.44], [-10.17, 4.18, 10.75], [-11.62, 1.69, 10.79], [-11.62, 5.03, 12.08], [-10.17, 2.52, 12.09], [-10.17, 0.84, 13.43], [0.0, 3.36, 13.43], [-10.17, 4.19, 14.72], [0.0, 1.68, 14.72], [-10.17, 0.84, 16.01], [0.0, 3.36, 16.01], [0.0, 0.0, 17.35], [-10.17, 2.52, 17.35], [-10.17, 4.19, 18.68], [0.0, 1.68, 18.68], [-10.17, 0.84, 19.97], [0.0, 3.36, 19.97], [-10.17, 4.19, 21.26], [0.0, 1.68, 21.26], [0.0, 0.0, 22.6], [-10.17, 2.52, 22.6], [-10.17, 0.84, 23.93], [0.0, 3.36, 23.93], [-10.17, 4.19, 25.22], [0.0, 1.68, 25.22], [-10.17, 0.84, 26.52], [0.0, 3.36, 26.52], [-0.0, 0.01, 27.88], [-10.18, 2.51, 27.88], [-10.18, 4.21, 29.18], [-0.0, 1.67, 29.23], [-10.17, 0.82, 30.52], [0.01, 3.37, 30.48], [-10.15, 4.17, 31.73], [-11.6, 1.74, 31.82], [-10.0, 2.51, 32.94], [-11.2, 1.04, 50.62], [-9.99, 3.62, 50.09], [-1.84, 1.16, 48.94], [-0.62, 3.72, 48.43], [-1.83, 1.22, 46.1], [-0.61, 3.77, 45.58], [-0.23, 4.66, 44.42], [-10.64, 2.18, 43.91], [-0.21, 4.72, 41.59], [-10.62, 2.24, 41.08], [-10.24, 3.13, 39.91], [-1.28, 2.31, 39.46], [-10.35, 3.14, 36.61], [-1.21, 2.04, 36.18], [-1.13, 2.89, 34.95], [-11.59, 0.15, 34.08], [-3.45, 2.72, 50.62], [-2.24, 0.26, 50.09], [-5.71, 2.84, 48.94], [-4.49, 0.36, 48.43], [-5.71, 2.9, 46.1], [-4.49, 0.41, 45.58], [-4.11, 1.31, 44.42], [-2.89, 3.85, 43.91], [-4.09, 1.37, 41.59], [-2.87, 3.92, 41.08], [-2.49, 4.81, 39.91], [-5.14, 4.09, 39.36], [-2.07, 4.75, 37.03], [-6.08, 4.07, 36.82], [-4.94, 5.02, 36.67], [-4.01, 2.42, 36.13], [-7.33, 4.39, 50.62], [-6.11, 1.94, 50.09], [-9.59, 4.52, 48.94], [-8.37, 2.04, 48.43], [-9.58, 4.57, 46.1], [-8.36, 2.09, 45.58], [-7.98, 2.98, 44.42], [-6.76, 0.5, 43.91], [-7.96, 3.05, 41.59], [-6.74, 0.56, 41.08], [-6.36, 1.46, 39.91], [-9.04, 0.58, 39.59], [-7.06, 1.68, 37.19], [-9.41, 1.64, 34.67], [-8.44, 2.78, 34.5], [-6.84, 0.04, 34.37]], "largest_force_eV_per_A": 0.019}, "notes_on_the_results": {"warnings": ["Alone, the slab of MgMoN₂ has states deep in its gap, as a face that isn't fully reconstructed does. Its bare levels, the dipole and the work may therefore be far from a real surface's.", "The slab of RbO carries a field, by which its levels are put 0.32 eV lower at the interface than in its middle. The values are less sure for that.", "In r²SCAN's narrower gaps the two crystals' bands overlap, so charge that passes between them may make the offsets too small.", "The interface has rearranged, moving an atom of O in RbO by 2.1 Å. The work includes that, and another search could end elsewhere."]}, "run_times": ["structure search with the learned potential PET-MAD and D3 (208 atoms): 359 s on 16 vCPUs (AMD EPYC).", "r²SCAN+rVV10 potentials and edges of a bulk crystal in our DFT code, 2 runs (4 to 8 atoms): 4 to 5 s each on 16 vCPUs (AMD EPYC).", "HSE06 band edges of a bulk crystal in our DFT code, 2 runs (4 to 8 atoms): 5 to 6 s each on 16 vCPUs (AMD EPYC).", "r²SCAN+rVV10 relaxation of a slab in our DFT code (208 atoms): 7,296 s on 16 vCPUs (Intel Xeon).", "r²SCAN+rVV10 single point of a slab in our DFT code (208 atoms): 1,320 s on 16 vCPUs (AMD EPYC).", "r²SCAN+rVV10 relaxation of a slab in our DFT code, 2 runs (48 to 160 atoms): 42 to 223 s each on 16 vCPUs (AMD EPYC).", "r²SCAN+rVV10 single point of a slab in our DFT code, 2 runs (48 to 160 atoms): 19 to 50 s each on 16 vCPUs (AMD EPYC)."]}